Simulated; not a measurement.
{"film": "amorphous In–Ga–Zn oxide (In:Ga:Zn = 2:1:2)", "defect": "one F in place of an O", "series": "F atoms in place of O in amorphous In–Ga–Zn oxide (In:Ga:Zn = 2:1:2), from site to site", "method": "Plane-wave PAW DFT in our DFT code, at the one k-point (¼, ¼, ¼) and at the film's own fixed lattice. r²SCAN found the structures, with the middle of a smooth cutoff at 330 eV in the searches and then at 540 eV. HSE06, DD-PBE0 and HISS are single points at those structures, at 510 eV. DD-PBE0 has 1/ε∞ = 0.265 of exact exchange, by the film's calculated ε∞, and HISS is a double range-separated hybrid. An even number of electrons was relaxed without spin, and then tested for a lower magnetic state in r²SCAN, but not in the hybrids. \"HSE06, relaxed\" is no single point, but has each structure converged again in HSE06. At each charge DFT relaxed starting structures about the site. Where a first round of those gave a form of the wanted sort, with an even number of electrons, a learned potential proposed more. The lowest form of that sort was taken, which needn't be the lowest in the cell. Where hops were searched, it then settled, step by step, into any lower minimum that it reaches with its charge kept, either over less than 0.2 eV or, if that minimum is no hop away, by a way no higher than its lowest hop. The film wasn't annealed about it. At +1 it's the ion F⁻ at the chosen O's site, or within 2.5 Å of it. At −1, r²SCAN searched for a form that traps two further electrons on metals, of which one lies within 4.2 Å of that site or of the ion. Where there is none, or the level (+1/−1) lies over the conduction edge, it's a shallow donor as far as this search shows, and any such trap is at most metastable. Its starts had the ion at or beside its site, so that form and level are for an ion that has had no time to diffuse away. Parting into a neutral vacancy and a distant ion is often lower, and is estimated apart, where both were calculated. That adds the vacancy's formation energy to that of the added ion that is its cell's lowest in r²SCAN, with no interaction or barrier. Charge 0 wasn't searched, since all three traps of one electron that we tested gave it to the band in a larger cell. A hop moves the defect by over 1.5 Å, or changes which anions are bonded to each other. It keeps its charge all the way, and in r²SCAN has a barrier back of at least 0.15 eV. Ways on which the charge leaves for a band weren't aimed at, and don't count. A move of under 2.5 Å counts only if the ion both loses a metal and gains one. Changing places with an O was hardly searched. A hop may only cross the void that it's in, and leaving that can take several times as much, so the lowest doesn't show how mobile it is. Its hops were aimed at places between the film's atoms. Most leave its own site vacant, though an O may move in. Those by way of a second vacancy, which may be far lower, weren't searched. A hop's barrier is r²SCAN's highest saddle over the start, with no zero-point energy or correction for images. Where it has several, those within 0.1 eV of that one were tested too, and some lower ones, as where its prefactor is large. Its rate adds the waiting time over any of them that lengthens the wait by a quarter or more in some method. An untested one may still be the slowest. A rate is along that one way, and counts no time in any minimum but the start. A hop's end may fall further. A single hop may be undone, so these aren't the activation energies of diffusion. Climbing-image nudged elastic bands (NEBs) ran towards the likeliest neighbouring minima. A saddle was sought at each hump, and any that converged was relaxed down both sides, until saddles, or NEBs with no hump, joined the two ends, or a few rounds had run. The lowest hops found are given, with each sort of end in turn. Rates are from harmonic transition-state theory with quantum modes and no thermal expansion, times Skodje and Truhlar's tunnelling factor for a parabolic barrier. A prefactor is one saddle's rate divided by exp(−barrier/kT), so it includes the zero-point energy, which the barrier leaves out. Every method's rate has r²SCAN's prefactor, in which any other mode within 15 cm⁻¹ of zero counts as 15. The modes are the whole cell's, at the lower cutoff. Structures and charges are r²SCAN's. A way that was still unjoined after a few rounds of NEBs was dropped, unless those put it under every joined hop, in which case more were run. In, Ga and Zn count as bonded to O, F or N within 2.65, 2.35 and 2.5 Å, and to Cl within 0.35 more. Two anions are bonded within 2.1 Å, or 2.3 with Cl. A metal's count of O leaves out an added O₂. Its bond to O is broken or made if it passes that length by 0.15 Å on both sides.", "film's_making": "The film is modelled by 7 cubic, periodic and stoichiometric cells of 161 atoms, with no surface and no hydrogen of their own. A learned potential cooled each from a melt, at 10 K/ps from 1,900 to 700 K, at no pressure. 1 more of this film's cells was dropped for beginning to crystallise. r²SCAN relaxed the cells to zero pressure, though a cube keeps a shear stress of about 1 GPa, and aged them: it put a vacancy (neutral, and +2) or a proton at each O, or a hydride beside each metal atom, relaxed, undid that and relaxed again, and kept any form that was over 0.04 eV lower with no O–O or metal–metal bond. A wider search can still find lower ones. A sputtered or ALD film isn't made so, and its structure may differ.", "known_errors": "At 14 sites of seven such defects in two compositions, r²SCAN's search was repeated with about twice the starts and paths. Two, of F and Cl in an O's place, found lower starts and hadn't ended. Of the others' 14 lowest barriers, eight stayed within 0.05 eV, and six fell, by 3 to 23%, so a lower hop is often missed. Converged again in cells four times as large, in r²SCAN at the lower cutoff, 13 barriers moved by 0.06 eV (root mean square; 4% of their mean), and one of them by about 20%. Another, which moves 26 atoms, didn't converge there. At the same structures, 94 r²SCAN barriers, none of them O₂'s, differed in VASP by 0.05 eV (root mean square; 4% of their mean), and the oxide ion's by 9%. Against the RPA at the same structures, 131 barriers of F, Cl, N₂ and the oxide ion differed by 8% in r²SCAN, 4% in HSE06, 5% in DD-PBE0 and 14% in HISS (root mean squares, over their mean of 1.3 eV). These defects' prefactors weren't tested, and nor was the harmonic approximation.", "lab_check": "We know of no measured barrier or rate that is surely this defect's, so these values are unchecked.", "cell": {"atoms": "In28 Ga14 Zn28 O91", "side_Å": 12.69, "film's_density_g/cm³": 6.03}, "site": "cell 7, site 105 (In2Zn), an O that was chosen at random, apart from its cell's others", "charges": [{"charge": "+1", "start": {"it_is": "a fluoride ion", "its_anions": [{"atom": "F", "its_metals_(and_how_many_O_each_has)": "In at 2.15 Å (5 O), Zn at 2.22 Å (3 O), In at 2.39 Å (5 O)", "Bader_charge_e": -0.8}]}, "search": "18 relaxations at neighbouring places, 10 NEBs and 9 saddles, some of which may be the same", "hops": [{"hop": "F moves to another place", "its_move_Å": 3.65, "its_metals": {"kept": "Zn", "lost": "In2", "gained": "InZn"}, "from_its_site_at_the_start_and_the_end_Å": [0.3, 3.5], "an_O_ends_within_1_Å_of_where_it_was": false, "saddles_on_the_way": 1, "film's_change": {"furthest_move": "F by 3.65 Å", "move_over_0.5_Å": "1 F, 1 In and 1 O", "bonds_broken": "1 In–O", "bonds_made": "2 In–O"}, "saddle": {"its_unstable_mode_moves_most": "F", "its_anions": [{"atom": "F", "its_metals_(and_how_many_O_each_has)": "Zn at 1.98 Å (3 O), Zn at 1.99 Å (3 O)", "Bader_charge_e": -0.8}], "atoms_within_3.5_Å_of_the_moving_F_xyz": "F 0.00 0.00 0.00; Zn -0.58 1.88 -0.19; Zn -1.49 -1.32 0.12; O -2.75 0.14 0.02; O 1.21 2.47 -0.25; O -0.40 -2.56 0.98; Ga 2.43 1.29 -0.91; O 1.54 0.44 -2.42; Zn -0.30 0.89 -2.79; O -1.51 2.35 1.46; In -0.30 1.35 3.05; O -1.16 2.59 -1.85; O 3.34 -0.34 -0.54", "imaginary_wavenumber_cm⁻¹": 80}, "end": {"it_is": "a fluoride ion", "its_anions": [{"atom": "F", "its_metals_(and_how_many_O_each_has)": "In at 2.15 Å (5 O), Zn at 2.17 Å (3 O), Zn at 2.28 Å (4 O)", "Bader_charge_e": -0.8}]}, "end_over_the_start_eV": {"r²SCAN": 0.63, "HSE06": 0.62, "DD-PBE0": 0.64, "HISS": 0.76, "HSE06, relaxed": 0.61}, "barrier_eV": {"r²SCAN": 0.97, "HSE06": 0.92, "DD-PBE0": 0.94, "HISS": 1.05, "HSE06, relaxed": 0.91}, "barrier's_range_across_methods": {"eV": 0.14, "percent_of_their_mean": 15}, "zero-point_change_eV": -0.03, "rates": {"100 °C": {"prefactor_THz": 15.0, "log10_of_the_rate_per_second": {"r²SCAN": 0.1, "HSE06": 0.7, "DD-PBE0": 0.5, "HISS": -1.1, "HSE06, relaxed": 0.8}, "range_in_decades": 1.9}, "250 °C": {"prefactor_THz": 14.0, "log10_of_the_rate_per_second": {"r²SCAN": 3.8, "HSE06": 4.2, "DD-PBE0": 4.1, "HISS": 3.0, "HSE06, relaxed": 4.3}, "range_in_decades": 1.3}, "400 °C": {"prefactor_THz": 13.0, "log10_of_the_rate_per_second": {"r²SCAN": 5.9, "HSE06": 6.2, "DD-PBE0": 6.1, "HISS": 5.2, "HSE06, relaxed": 6.3}, "range_in_decades": 1.0}}}], "barriers_of_the_other_hops_that_were_found,_in_r²SCAN_at_the_lower_cutoff_eV": [1.64, 1.74, 1.83, 2.18]}], "note_on_the_runs": "A run of rough relaxations has up to four, with the time of all and the steps of the longest.", "run_times": ["rough r²SCAN relaxations of a search, in our DFT code, 5 runs (161 atoms): 488 to 1,243 s each on 4 vCPUs (AMD EPYC, Intel Xeon).", "rough r²SCAN bands, with their saddles and descents, in our DFT code, 10 runs (161 atoms): 191 to 2,790 s each on 4 vCPUs (AMD EPYC, AMD EPYC 9755, Intel Xeon).", "r²SCAN saddle search and single point, in our DFT code (161 atoms): 326 s on 8 vCPUs (AMD EPYC 9755).", "single points in HSE06, DD-PBE0, HISS, with the search for lower states, in our DFT code, 2 runs (161 atoms): 38 to 53 s each on one H100.", "HSE06 saddle search and single point, in our DFT code (161 atoms): 28 s on one H100.", "r²SCAN relaxation and single point, in our DFT code (161 atoms): 201 s on 8 vCPUs (AMD EPYC 9755).", "HSE06 relaxation and single point, in our DFT code (161 atoms): 24 s on one H100.", "the whole cell's rough r²SCAN force constants, by finite differences, in our DFT code, 2 runs (161 atoms): 187 to 210 s each on one H100."]}